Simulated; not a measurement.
{"formula": "MgPd3Sb2", "space_group": "C2/m", "property": "orbital make-up of the electronic states", "method": {"name": "r²SCAN, with Löwdin's projections of the states", "program": "our DFT code", "known_error": "In our tests on 61 crystals, our DFT code and VASP agreed within 0.05 eV on a centre and 1 point on a share nine times in ten, but another choice of orbitals often changes a share by 10 to 60% of itself, and typically moves a centre by 0.1 eV, or by 0.3 for an early metal's d and 0.7 for a metal's p."}, "notes": ["Our DFT code projects the states on free atoms' orbitals, made orthogonal by Löwdin's method, and our own script averages over energy, so counts and shares are approximate.", "A shell's centre is the mean energy of the middle 80% of its filled states, over all its element's atoms, and its marks are the means around their 10% and 90% points. Its count includes its share of the bonds, so a formally empty shell has one too.", "Energies are from the Fermi level, and states are counted down to −12 eV, or −17 for Sb 5s and Sb 5p. A shell may have gaps between its marks, so its centre is a mean and needn't be a level. Weight in a distant band can pull a mark far out, and the centre too.", "Densities of states are of both spins, and are converged to about 5%, except beside narrow peaks and in dips. Those at the Fermi level are averaged over about 0.1 eV, so beside a steep edge they take in its tail.", "The rest of the states lies in shells that aren't named, such as most elements' outer s, or in no orbital, as between the atoms. Most metals' empty p shells aren't projected on, so their neighbours' counts and shares take in part of that weight.", "These states are calculated without spin–orbit coupling, which would split Sb 5p."], "caution": "The crystal's structure or ground state is in some doubt; see the notes after the results.", "values": {"filled_shells": {"Pd 4d": {"electrons_per_atom": 9.4, "centre_eV": -3.4, "lower_mark_eV": -5.1, "upper_mark_eV": -1.8}, "Sb 5s": {"electrons_per_atom": 1.7, "centre_eV": -9.91, "lower_mark_eV": -11.5, "upper_mark_eV": -2.9}, "Sb 5p": {"electrons_per_atom": 3.5, "centre_eV": -3.93, "lower_mark_eV": -6.2, "upper_mark_eV": -0.8}}, "states_at_the_fermi_level_per_eV_per_atom": 0.37, "mean_states_per_eV_per_atom_in_ranges_from_the_fermi_level": {"−1.5 to 0 eV": 0.42, "−0.3 to 0 eV": 0.34, "0 to 0.3 eV": 0.35, "0 to 1.5 eV": 0.34}, "shares_at_the_fermi_level_percent": {"Sb 5p": 42, "Pd 4d": 33, "Sb 5s": 8, "the rest": 17}, "states_at_the_fermi_level_per_eV_per_atom_of_its_element": {"Pd 4d": 0.25, "Sb 5s": 0.092, "Sb 5p": 0.47}}, "structure": {"cell": {"a": 18.242, "b": 4.432, "c": 8.542, "beta": 90.65}, "sites": [["Mg", "2a", 0, 0, 0], ["Mg", "4i", 0.1916, 0, 0.7264], ["Pd", "2d", 0, 0.5, 0.5], ["Pd", "4i", -0.0123, 0, 0.3049], ["Pd", "4i", 0.2295, 0, 0.4021], ["Pd", "4i", 0.2985, 0, 0.0675], ["Pd", "4i", 0.4301, 0, 0.8709], ["Sb", "4i", 0.1589, 0, 0.1255], ["Sb", "4i", 0.3587, 0, 0.5766], ["Sb", "4i", 0.4264, 0, 0.2132]], "relaxed_in": "r²SCAN", "starting_structure": "a guess, made by putting other elements into a known structure and scaling its cell"}, "ground_state": {"method": "r²SCAN", "program": "our DFT code", "energy_above_hull_meV_per_atom": 95, "magnetic_order": "none"}, "notes_on_the_results": {"notes": ["Within 1.5 eV of the Fermi level the density of states, per eV and atom and averaged over about 0.1 eV, is highest (0.61) at the lower end of that range. Within 1.5 eV of the Fermi level it is lowest (0.25) at the upper end of that range.", "The remaining notes are on the crystal's structure and ground state.", "The crystal's relaxation moved far from the starting structure."]}, "run_times": {"this_property": ["Our DFT code, r²SCAN single point with density of states (18 atoms, 256 k-points, 1,800-point k-mesh for the density of states): 5.2 min on 16 vCPUs (Intel Xeon)."]}}